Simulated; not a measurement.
{"material": "amorphous Si₈₈Al₁₂ oxynitride with 7% N", "family": "silicate, aluminate and oxynitride glasses", "design": {"Al": 12, "Mg": 0, "Sr": 0, "La": 0, "Y": 0, "Sc": 0, "Ta": 0, "Ti": 0, "nitrogen": 7}, "nominal_atomic_percent": {"Si": 30.61, "Al": 4.17, "O": 60.65, "N": 4.57}, "method": "One small cell of this glass, which a learned potential quenched from the melt. r²SCAN in the DFT code relaxed the atoms without spin, in a cell whose volume the potential had set, and HSE06 was run on the result. A gap lies between a cell's highest filled and lowest empty levels at Γ, so tail and defect states count. The formation energy is from the elements' crystals and O₂ and N₂ molecules, with no correction. The quench is many orders of magnitude faster than any real melt's, and the glass has no hydrogen or pores, so a deposited film may be denser or lighter. This composition may crystallise, unmix or lose nitrogen when it is really melted.", "check_against_measurements": "None of these values has been checked against measurements.", "atoms_in_the_cell": {"Al": 4, "N": 4, "O": 50, "Si": 25}, "shows_crystalline_order": false, "formation_energy_ev_per_atom": -2.774, "r2scan_gap_ev": 4.039, "hse06_gap_ev": 4.988, "relaxation": {"converged": true, "steps": 7, "energy_change_ev": -0.099, "largest_force_left_ev_per_angstrom": 0.035}, "structure_from_the_learned_potential": {"cubic_cell_side_angstrom": 10.603, "positions_angstrom": {"Al": [[8.187, 3.059, 6.742], [7.732, 9.468, 3.973], [10.381, 0.13, 0.814], [1.921, 5.179, 6.909]], "N": [[0.221, 5.955, 6.642], [2.007, 3.738, 8.124], [6.934, 3.476, 7.934], [2.618, 6.173, 8.312]], "O": [[1.418, 8.31, 7.447], [9.141, 10.212, 10.417], [8.223, 7.72, 0.028], [6.637, 8.601, 2.972], [0.191, 3.787, 1.978], [4.974, 10.534, 2.538], [5.292, 0.348, 5.169], [0.832, 1.247, 0.135], [7.017, 3.23, 3.321], [1.199, 8.289, 3.808], [6.744, 7.845, 6.488], [0.496, 6.323, 2.109], [2.717, 1.191, 8.906], [7.884, 5.945, 8.774], [6.671, 9.79, 0.533], [6.307, 0.959, 7.628], [1.276, 2.544, 4.091], [7.489, 1.952, 5.516], [7.537, 9.256, 8.587], [9.384, 8.303, 6.914], [2.055, 8.14, 1.331], [2.848, 5.082, 5.455], [0.057, 10.194, 2.366], [3.043, 8.572, 9.556], [7.629, 10.02, 5.937], [9.286, 8.855, 4.149], [1.527, 4.996, 0.017], [4.614, 8.392, 1.125], [2.086, 1.574, 6.399], [9.862, 3.313, 6.635], [5.397, 2.274, 9.82], [3.006, 10.467, 0.606], [4.664, 6.984, 5.098], [8.113, 5.013, 6.279], [4.207, 8.135, 7.347], [4.338, 2.569, 7.374], [5.647, 5.779, 7.294], [7.521, 0.505, 3.418], [4.605, 2.298, 3.58], [4.005, 4.53, 9.967], [10.102, 4.621, 4.391], [10.241, 7.154, 9.052], [2.931, 6.415, 3.163], [4.937, 4.847, 3.772], [3.164, 2.415, 0.633], [9.508, 5.374, 0.242], [5.336, 3.691, 1.441], [2.9, 0.452, 4.135], [9.413, 2.253, 3.578], [0.497, 0.054, 4.904]], "Si": [[0.1, 9.5, 3.809], [2.82, 7.807, 8.172], [9.809, 4.827, 5.98], [4.435, 0.725, 3.809], [3.791, 5.805, 4.393], [0.042, 7.422, 7.482], [3.204, 8.878, 0.504], [7.876, 1.984, 3.818], [7.072, 5.13, 7.656], [2.738, 2.291, 7.697], [7.88, 8.797, 7.088], [1.664, 1.178, 4.906], [5.257, 7.195, 6.566], [8.976, 6.522, 9.841], [2.408, 1.177, 10.495], [7.878, 9.259, 10.2], [0.304, 5.113, 1.054], [0.004, 3.342, 3.508], [1.679, 7.283, 2.644], [6.543, 0.648, 6.087], [5.442, 3.541, 3.025], [4.482, 3.226, 0.177], [5.769, 9.306, 1.815], [2.525, 4.849, 9.331], [5.691, 2.378, 8.238]]}}, "structure_relaxed_by_dft": {"cubic_cell_side_angstrom": 10.603, "positions_angstrom": {"Al": [[8.181, 3.085, 6.728], [7.735, 9.472, 3.931], [10.376, 0.184, 0.798], [1.959, 5.177, 6.912]], "N": [[0.238, 5.934, 6.67], [2.006, 3.73, 8.099], [6.924, 3.479, 7.936], [2.617, 6.173, 8.333]], "O": [[1.414, 8.31, 7.459], [9.129, 10.229, 10.43], [8.235, 7.718, 0.055], [6.59, 8.621, 2.983], [0.196, 3.75, 1.976], [4.982, 0.009, 2.494], [5.314, 0.356, 5.138], [0.791, 1.337, 0.125], [7.017, 3.239, 3.326], [1.201, 8.31, 3.761], [6.752, 7.813, 6.511], [0.508, 6.276, 2.139], [2.718, 1.203, 8.939], [7.894, 5.941, 8.795], [6.663, 9.772, 0.538], [6.33, 0.963, 7.62], [1.273, 2.549, 4.124], [7.504, 1.941, 5.513], [7.552, 9.237, 8.605], [9.375, 8.259, 6.907], [2.004, 8.081, 1.262], [2.863, 5.108, 5.438], [0.043, 10.234, 2.343], [3.065, 8.602, 9.544], [7.615, 9.998, 5.936], [9.29, 8.86, 4.112], [1.523, 4.954, 0.017], [4.562, 8.436, 1.166], [2.112, 1.548, 6.4], [9.865, 3.279, 6.565], [5.405, 2.233, 9.83], [2.879, 10.459, 0.648], [4.7, 6.99, 5.09], [8.131, 4.991, 6.314], [4.192, 8.123, 7.335], [4.333, 2.548, 7.393], [5.628, 5.773, 7.318], [7.544, 0.515, 3.395], [4.588, 2.341, 3.611], [4.006, 4.473, 9.935], [10.138, 4.645, 4.393], [10.238, 7.152, 9.065], [2.96, 6.459, 3.153], [4.954, 4.877, 3.742], [3.178, 2.392, 0.671], [9.514, 5.366, 0.26], [5.361, 3.674, 1.425], [2.902, 0.452, 4.113], [9.413, 2.268, 3.585], [0.499, 0.054, 4.887]], "Si": [[0.108, 9.513, 3.78], [2.817, 7.803, 8.184], [9.833, 4.821, 5.984], [4.434, 0.758, 3.792], [3.809, 5.832, 4.377], [0.05, 7.402, 7.5], [3.158, 8.884, 0.502], [7.884, 1.992, 3.81], [7.064, 5.142, 7.677], [2.727, 2.277, 7.707], [7.884, 8.78, 7.102], [1.674, 1.17, 4.906], [5.255, 7.185, 6.577], [8.984, 6.519, 9.867], [2.372, 1.201, 10.52], [7.885, 9.249, 10.222], [0.311, 5.089, 1.061], [0.011, 3.352, 3.524], [1.679, 7.275, 2.619], [6.554, 0.644, 6.079], [5.448, 3.559, 3.017], [4.487, 3.192, 0.176], [5.74, 9.332, 1.818], [2.522, 4.826, 9.324], [5.686, 2.367, 8.248]]}}, "run_times": ["a learned potential's quench at 7 K/ps in LAMMPS, 4 melts to a run, 4 runs (400 to 402 atoms): 4,399 to 4,582 s each on 4 vCPUs (AMD EPYC).", "a learned potential's quench of 6 small cells in LAMMPS (83 atoms): 245 s on 4 vCPUs (AMD EPYC).", "r²SCAN relaxation, 6 runs (78 to 83 atoms): 14 to 71 s each on 16 vCPUs (AMD EPYC, Intel Xeon).", "r²SCAN single point, 6 runs (78 to 83 atoms): 5 to 11 s each on 16 vCPUs (AMD EPYC, Intel Xeon).", "HSE06 single point, 6 runs (78 to 83 atoms): 13 to 32 s each on 16 vCPUs (AMD EPYC, Intel Xeon)."]}